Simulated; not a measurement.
{"subject": "Diffusion of B along the Σ13 (431)[-111] symmetric tilt boundary of Mo (bcc)", "series": ["Solutes and the host's own atoms diffusing along the Σ13 (431)[-111] symmetric tilt boundary of Mo (bcc), in which the moving element changes", "Diffusion of B along grain boundaries of Mo (bcc), in which the boundary changes", "Diffusion of B along the Σ13 (431)[-111] symmetric tilt boundary of metals, in which the host changes"], "method": "Plane-wave PAW r²SCAN, at a cutoff of 450 eV, with no spin–orbit coupling, zero-point energy, tunnelling or entropy. The periodic cell has 160 sites and one defect, 10.3 Å from its images. Its size is fixed, as are the atoms at its second boundary, 12.6 Å away. The perfect crystal's cell has 128 sites, and meshes that are about as dense. A learned potential proposed the defect's forms and the hops between them, some of several atoms at once, within about 4.5 Å of the boundary. An optimiser of ours then relaxed on r²SCAN's forces the forms that might be lowest, and the forms and saddles of the lowest routes, aiming at 0.03 eV/Å, on 4 k-points and with a Gaussian smearing of 0.25 eV. Those runs had no spin. Hops in which atoms pass from site to site in a ring round the cell were left out. Each relaxed hop was traced from end to end, in steps that move no atom by more than about 1 Å, so a short one may have no points but its ends and its top. No frequencies were calculated. Each energy is a single point on 24 k-points, with a search for lower electronic states, extrapolated from a smearing of 0.15 eV. There the program solves a few k-points and interpolates to the rest, and the search's trials take a coarser mesh. The other methods are such single points on r²SCAN's deciding structures, on 24 k-points, scaled to their own volume of Mo: PBEsol (300 eV, lengths × 0.9932) and RPBE (300 eV, lengths × 1.008). Lengths, charges and moments are r²SCAN's. A route is a chain of hops that carries B on without end, at least partly along the named direction, and its migration barrier is its highest point over that defect's lowest form. Each activation energy counts from the lowest state in its own cell, so where the boundary binds the mover it can have a higher one than the crystal and still carry more. An activation energy adds the cost of forming that defect from the lowest state of B in the same cell, with the host's atoms taken from or given to the perfect crystal. B was made to travel only as an interstitial.", "known_errors": "In random cases without a gap, a second search, twice as hard and on another potential, changed the easiest direction's value by 0.03 eV on average (2% of the mean value), and by over 0.1 eV in 4 of 32, and the other direction's by 0.02 eV on average (1% of the mean value), and by over 0.1 eV in 3 of 32. In tests, mostly of metals' grain boundaries, a new search in a cell of about twice the area changed the easiest direction's value by 0.15 eV on average (8% of the mean value), and by over 0.1 eV in 7 of 12, and the other direction's by 0.13 eV on average (6% of the mean value), and by over 0.1 eV in 3 of 11. One ordered boundary or interface at 0 K isn't a real one, which is more disordered and has many routes.", "lab_check": "This sort missed its lab check, of activation energies in metals. Differences between guests in one metal were off by 0.41 eV, or 148% of their measured size. Differences between metals' self-diffusion were off by 0.50 eV, or 54% of their measured size. Most guests' measurements are of the triple product, which includes segregation, and were compared with the route's top over the guest in the perfect crystal. The median of three of our higher-energy boundaries stood for a polycrystal. Each was taken in its easiest direction, though a real polycrystal needs the harder ones too.", "clean_boundary": {"method": "r²SCAN", "crystal": "bcc", "sigma": 13, "disorientation_deg": 27.8, "energy_J_m2": 1.931, "excess_volume_A": 0.25, "work_of_separation_J_m2": 4.53, "roomiest_hole_radius_A": 2.06, "roomiest_hole_radius_in_the_bulk_A": 1.76, "repeat_in_coincidence_cells": 1, "found_by": "A search of 2,399 trials on interatomic potentials, ranked by the learned PET-MAD, varied the grains' slide, the boundary's number of atoms and its repeat, at the crystal's composition. r²SCAN relaxed the lowest candidates, and this is the lowest of those that ended soundly, or the simplest that ties with it."}, "in_the_perfect_crystal": [{"defect": "B on a site", "searched": {"PET-MAD": {"starts": 5, "forms": 1}, "r²SCAN": {"forms": 1}}, "forms": [{"form": "A", "B": {"neighbours_A": {"Mo": [2.45, 2.46, 2.46, 2.47, 2.63]}, "next_atom_beyond_those_A": 3.0, "Voronoi_volume_A3": 14.9, "from_the_nearest_Mo_site_A": 0.48, "Bader_charge_e": -0.77}, "over_the_lowest_form_eV": {"r²SCAN": 0.0}}], "lowest_form_over_the_lowest_state_of_B_here_eV": {"r²SCAN": 0.35, "PBEsol": 0.19, "RPBE": 0.39}}, {"defect": "B as an interstitial", "searched": {"PET-MAD": {"starts": 18, "forms": 2, "paths": 10}, "r²SCAN": {"forms": 1, "paths": 1}}, "forms": [{"form": "A", "B": {"neighbours_A": {"Mo": [1.98, 1.98, 2.2, 2.2, 2.21, 2.21]}, "next_atom_beyond_those_A": 3.53, "Voronoi_volume_A3": 9.6, "Bader_charge_e": -1.09}, "over_the_lowest_form_eV": {"r²SCAN": 0.0}}], "lowest_form_over_the_lowest_state_of_B_here_eV": {"r²SCAN": 0.0, "PBEsol": 0.0, "RPBE": 0.0}, "main_hops": [{"hop": 1, "between_forms": ["A", "A"], "atoms_that_move_A": [["B", 1.58]], "B_at_the_top": {"neighbours_A": {"Mo": [2.04, 2.04, 2.04, 2.04]}, "next_atom_beyond_those_A": 2.77, "Voronoi_volume_A3": 10.5, "Bader_charge_e": -0.88}, "top_over_its_two_ends_eV": {"r²SCAN": [1.28, 1.28]}, "top_over_the_lowest_form_eV": {"r²SCAN": 1.28}}], "lowest_route_in_any_direction": {"hops_in_a_repeat": 2, "repeat_A": 3.15, "highest_hop": 1, "migration_barrier_eV": {"r²SCAN": 1.28, "PBEsol": 1.24, "RPBE": 1.2}}}], "at_the_boundary": [{"defect": "B on a site", "searched": {"PET-MAD": {"starts": 23, "forms": 9}, "r²SCAN": {"forms": 2}}, "forms": [{"form": "A", "B": {"height_A": 0.82, "neighbours_A": {"Mo": [2.33, 2.34, 2.43, 2.59, 2.6, 2.68, 2.77, 2.88, 2.92]}, "next_atom_beyond_those_A": 2.97, "Voronoi_volume_A3": 13.5, "from_the_nearest_Mo_site_A": 0.25, "Bader_charge_e": -0.95}, "over_the_lowest_form_eV": {"r²SCAN": 0.0}}], "lowest_form_over_the_lowest_state_of_B_here_eV": {"r²SCAN": 1.12, "PBEsol": 1.03, "RPBE": 1.09}}, {"defect": "B as an interstitial", "searched": {"PET-MAD": {"starts": 107, "forms": 22, "paths": 235}, "r²SCAN": {"forms": 6, "paths": 6, "further_tops_looked_at": 4}}, "forms": [{"form": "A", "B": {"height_A": 0.6, "neighbours_A": {"Mo": [2.18, 2.23, 2.28, 2.34, 2.34, 2.38, 2.42]}, "next_atom_beyond_those_A": 3.13, "Voronoi_volume_A3": 11.5, "Bader_charge_e": -1.01}, "over_the_lowest_form_eV": {"r²SCAN": 0.0}}, {"form": "B", "B": {"height_A": 1.3, "neighbours_A": {"Mo": [2.11, 2.14, 2.18, 2.19, 2.22, 2.24]}, "next_atom_beyond_those_A": 3.16, "Voronoi_volume_A3": 10.7, "Bader_charge_e": -1.07}, "over_the_lowest_form_eV": {"r²SCAN": 0.62}}, {"form": "C", "B": {"height_A": 1.79, "neighbours_A": {"Mo": [2.09, 2.16, 2.19, 2.2, 2.25, 2.26]}, "next_atom_beyond_those_A": 3.28, "Voronoi_volume_A3": 11.0, "Bader_charge_e": -1.06}, "host_atoms_well_off_their_sites": 1, "over_the_lowest_form_eV": {"r²SCAN": 0.98}}, {"form": "D", "B": {"height_A": 1.93, "neighbours_A": {"Mo": [2.18, 2.2, 2.34, 2.43, 2.56, 2.58, 2.63, 2.74]}, "next_atom_beyond_those_A": 3.27, "Voronoi_volume_A3": 12.3, "Bader_charge_e": -0.92}, "host_atoms_well_off_their_sites": 1, "over_the_lowest_form_eV": {"r²SCAN": 1.83}}, {"form": "E", "B": {"height_A": 2.55, "neighbours_A": {"Mo": [2.11, 2.17, 2.17, 2.22, 2.22, 2.37]}, "next_atom_beyond_those_A": 3.13, "Voronoi_volume_A3": 11.6, "Bader_charge_e": -1.05}, "host_atoms_well_off_their_sites": 2, "over_the_lowest_form_eV": {"r²SCAN": 2.45}}], "lowest_form_over_the_lowest_state_of_B_here_eV": {"r²SCAN": 0.0, "PBEsol": 0.0, "RPBE": 0.0}, "main_hops": [{"hop": 1, "between_forms": ["A", "A"], "atoms_that_move_A": [["B", 2.73]], "B_at_the_top": {"height_A": 0.65, "neighbours_A": {"Mo": [2.1, 2.14, 2.32, 2.36, 2.41, 2.61]}, "next_atom_beyond_those_A": 3.0, "Voronoi_volume_A3": 12.6, "Bader_charge_e": -0.81}, "top_over_its_two_ends_eV": {"r²SCAN": [0.85, 0.85]}, "top_over_the_lowest_form_eV": {"r²SCAN": 0.85}}, {"hop": 2, "between_forms": ["D", "B"], "atoms_that_move_A": [["B", 1.45], ["Mo", 1.16]], "B_at_the_top": {"height_A": 1.93, "neighbours_A": {"Mo": [2.18, 2.2, 2.34, 2.43, 2.56, 2.58, 2.63, 2.74]}, "next_atom_beyond_those_A": 3.27, "Voronoi_volume_A3": 12.3, "Bader_charge_e": -0.92}, "top": "Its higher end, as no barrier was found between the two.", "top_over_its_two_ends_eV": {"r²SCAN": [0.0, 1.21]}, "top_over_the_lowest_form_eV": {"r²SCAN": 1.83}}, {"hop": 3, "between_forms": ["A", "C"], "atoms_that_move_A": [["B", 2.55], ["Mo", 1.1]], "B_at_the_top": {"height_A": 1.15, "neighbours_A": {"Mo": [2.08, 2.08, 2.1, 2.13]}, "next_atom_beyond_those_A": 2.51, "Voronoi_volume_A3": 11.5, "Bader_charge_e": -0.91}, "top_over_its_two_ends_eV": {"r²SCAN": [2.2, 1.22]}, "top_over_the_lowest_form_eV": {"r²SCAN": 2.2}}, {"hop": 4, "between_forms": ["E", "D"], "atoms_that_move_A": [["Mo", 2.28], ["B", 1.49], ["Mo", 0.81]], "B_at_the_top": {"height_A": 2.72, "neighbours_A": {"Mo": [2.06, 2.11, 2.16, 2.17, 2.19, 2.26]}, "next_atom_beyond_those_A": 3.28, "Voronoi_volume_A3": 10.4, "Bader_charge_e": -1.11}, "top_over_its_two_ends_eV": {"r²SCAN": [0.12, 0.73]}, "top_over_the_lowest_form_eV": {"r²SCAN": 2.56}}, {"hop": 5, "between_forms": ["A", "E"], "atoms_that_move_A": [["B", 2.5], ["Mo", 1.1], ["Mo", 0.94]], "B_at_the_top": {"height_A": 1.81, "neighbours_A": {"Mo": [2.09, 2.12]}, "next_atom_beyond_those_A": 2.36, "Voronoi_volume_A3": 13.4, "Bader_charge_e": -0.85}, "top_over_its_two_ends_eV": {"r²SCAN": [2.7, 0.26]}, "top_over_the_lowest_form_eV": {"r²SCAN": 2.7}}], "lowest_route_along_[-111]": {"hops_in_a_repeat": 1, "repeat_A": {"[-111]": 2.73, "[2-57]": 0.0}, "highest_hop": 1, "migration_barrier_eV": {"r²SCAN": 0.85, "PBEsol": 0.85, "RPBE": 0.8}}, "lowest_route_along_[2-57]": {"hops_in_a_repeat": 10, "repeat_A": {"[-111]": 0.91, "[2-57]": 9.28}, "highest_hop": 5, "migration_barrier_eV": {"r²SCAN": 2.7, "PBEsol": 2.61, "RPBE": 2.47}}}], "result": {"in the perfect crystal": {"carried_in_r²SCAN_by": "B as an interstitial", "activation_energy_eV": {"r²SCAN": 1.28, "PBEsol": 1.24, "RPBE": 1.2}}, "along [-111]": {"carried_in_r²SCAN_by": "B as an interstitial", "activation_energy_eV": {"r²SCAN": 0.85, "PBEsol": 0.85, "RPBE": 0.8}}, "along [2-57]": {"carried_in_r²SCAN_by": "B as an interstitial", "activation_energy_eV": {"r²SCAN": 2.7, "PBEsol": 2.61, "RPBE": 2.47}}, "segregation_energy_eV_negative_if_bound": {"r²SCAN": -2.6, "PBEsol": -2.59, "RPBE": -2.35}, "easiest_top_over_the_lowest_state_in_the_perfect_crystal_eV": {"r²SCAN": -1.75, "PBEsol": -1.74, "RPBE": -1.55}, "easiest_direction_less_the_perfect_crystal_eV": {"r²SCAN": -0.44, "PBEsol": -0.39, "RPBE": -0.4}, "agreement": "The methods agree on the sign. In r²SCAN, PBEsol and RPBE the activation energy is lower along the boundary. They span 0.05 eV, or 11% of the largest.", "with_the_segregation_energy_counted": {"about": "That difference plus the segregation energy is the change in the activation energy of the flux of B, while it's dilute and in equilibrium with the perfect crystal. A strongly bound one soon fills its sites, and then gains less.", "easiest_direction_less_the_perfect_crystal_eV": {"r²SCAN": -3.03, "PBEsol": -2.98, "RPBE": -2.75}, "agreement": "The methods agree on the sign. In r²SCAN, PBEsol and RPBE that flux has a lower activation energy along the boundary. They span 0.28 eV, or 9% of the largest."}, "log10_rates": {"about": "The common logarithm of (kT/h) exp(−E/kT), per second, with that activation energy as E. The prefactor is assumed, and entropies and correlation are left out, so it may be off by a few powers of ten.", "at_100_C": {"easiest direction": {"r²SCAN": 1.4, "PBEsol": 1.4, "RPBE": 2.1, "spread": 0.7}, "perfect crystal": {"r²SCAN": -4.4, "PBEsol": -3.9, "RPBE": -3.3, "spread": 1.1}}, "at_400_C": {"easiest direction": {"r²SCAN": 6.8, "PBEsol": 6.8, "RPBE": 7.2, "spread": 0.4}, "perfect crystal": {"r²SCAN": 3.6, "PBEsol": 3.9, "RPBE": 4.2, "spread": 0.6}}}}, "structures": {"of": "B as an interstitial, at the boundary, relaxed in r²SCAN", "cell_A": [[10.9146, 0.0, 0.0], [-4.5478, 9.2756, 0.0], [0.0, 0.0, 25.2111]], "boundary_at_z_A": 12.61, "symbols": "Mo Mo Mo Mo Mo Mo Mo Mo Mo Mo Mo Mo Mo Mo Mo Mo Mo Mo Mo Mo Mo Mo Mo Mo Mo Mo Mo Mo Mo Mo Mo Mo Mo Mo Mo Mo Mo Mo Mo Mo Mo Mo Mo Mo Mo Mo Mo Mo Mo Mo Mo Mo Mo Mo Mo Mo Mo Mo Mo Mo Mo Mo Mo Mo Mo Mo Mo Mo Mo Mo Mo Mo Mo Mo Mo Mo Mo Mo Mo Mo Mo Mo Mo Mo Mo Mo Mo Mo Mo Mo Mo Mo Mo Mo Mo Mo Mo Mo Mo Mo Mo Mo Mo Mo Mo Mo Mo Mo Mo Mo Mo Mo Mo Mo Mo Mo Mo Mo Mo Mo Mo Mo Mo Mo Mo Mo Mo Mo Mo Mo Mo Mo Mo Mo Mo Mo Mo Mo Mo Mo Mo Mo Mo Mo Mo Mo Mo Mo Mo Mo Mo Mo Mo Mo Mo Mo Mo Mo Mo Mo B", "lowest_form_A": [[1.45, 1.66, 0.62], [0.68, 4.21, 0.9], [2.59, 6.84, 1.72], [2.14, 2.2, 23.5], [1.14, 8.85, 24.31], [1.9, 6.3, 24.59], [4.18, 1.66, 0.62], [3.41, 4.21, 0.9], [5.32, 6.84, 1.72], [4.87, 2.2, 23.5], [3.86, 8.85, 24.31], [4.63, 6.3, 24.59], [6.9, 1.66, 0.62], [6.14, 4.21, 0.9], [8.05, 6.84, 1.72], [7.6, 2.2, 23.5], [6.59, 8.85, 24.31], [7.36, 6.3, 24.59], [9.63, 1.66, 0.62], [8.87, 4.21, 0.9], [10.78, 6.84, 1.72], [10.32, 2.2, 23.5], [9.32, 8.85, 24.31], [10.09, 6.3, 24.59], [1.56, 9.24, 2.32], [2.45, 2.5, 2.94], [1.59, 4.96, 3.45], [3.39, 7.45, 4.15], [1.56, 0.68, 4.77], [0.64, 3.18, 5.37], [2.48, 5.66, 5.96], [1.56, 8.16, 6.62], [2.48, 1.38, 7.21], [1.56, 3.88, 7.83], [0.65, 6.37, 8.45], [2.46, 8.86, 9.11], [0.66, 2.07, 9.64], [2.48, 4.58, 10.32], [1.48, 6.99, 10.9], [2.38, 0.29, 11.52], [1.69, 2.88, 12.01], [2.21, 7.64, 13.22], [2.98, 5.1, 13.44], [1.01, 2.54, 14.36], [2.11, 0.12, 14.88], [1.18, 6.79, 15.53], [2.02, 4.37, 16.09], [0.24, 1.84, 16.78], [2.08, 8.6, 17.4], [2.98, 6.11, 17.99], [1.13, 3.62, 18.58], [2.07, 1.1, 19.25], [1.13, 7.88, 19.84], [2.04, 5.38, 20.44], [2.96, 2.87, 21.06], [1.16, 0.36, 21.76], [2.92, 7.17, 22.27], [1.11, 4.61, 22.89], [4.29, 9.24, 2.33], [5.18, 2.5, 2.94], [4.32, 4.96, 3.45], [6.12, 7.45, 4.15], [4.3, 0.68, 4.76], [3.37, 3.18, 5.37], [5.21, 5.66, 5.97], [4.28, 8.16, 6.62], [5.22, 1.38, 7.22], [4.28, 3.88, 7.83], [3.38, 6.37, 8.45], [5.17, 8.87, 9.13], [3.4, 2.05, 9.63], [5.19, 4.59, 10.32], [4.19, 7.0, 10.9], [5.25, 0.29, 11.54], [4.39, 2.76, 12.02], [4.93, 7.63, 13.22], [5.69, 5.09, 13.44], [3.79, 2.61, 14.46], [4.89, 0.09, 15.01], [3.92, 6.8, 15.55], [4.78, 4.39, 16.1], [2.96, 1.84, 16.81], [4.8, 8.61, 17.38], [5.72, 6.11, 17.99], [3.86, 3.62, 18.6], [4.8, 1.1, 19.26], [3.86, 7.88, 19.84], [4.78, 5.38, 20.44], [5.69, 2.87, 21.06], [3.89, 0.36, 21.76], [5.65, 7.17, 22.28], [3.84, 4.61, 22.89], [7.02, 9.23, 2.32], [7.91, 2.5, 2.94], [7.05, 4.96, 3.45], [8.85, 7.46, 4.15], [7.02, 0.68, 4.77], [6.1, 3.18, 5.37], [7.94, 5.66, 5.97], [7.01, 8.16, 6.63], [7.94, 1.38, 7.22], [7.01, 3.88, 7.83], [6.09, 6.36, 8.45], [7.88, 8.85, 9.08], [6.13, 2.07, 9.64], [7.93, 4.6, 10.3], [6.91, 7.0, 10.89], [7.92, 0.36, 11.65], [7.14, 2.89, 12.0], [7.62, 7.61, 13.21], [8.45, 5.11, 13.46], [6.53, 2.52, 14.37], [7.56, 0.08, 14.95], [6.66, 6.82, 15.54], [7.5, 4.36, 16.06], [5.71, 1.86, 16.81], [7.52, 8.61, 17.38], [8.44, 6.11, 17.99], [6.6, 3.62, 18.59], [7.53, 1.09, 19.26], [6.59, 7.88, 19.84], [7.51, 5.38, 20.44], [8.42, 2.87, 21.06], [6.62, 0.36, 21.76], [8.38, 7.17, 22.27], [6.57, 4.61, 22.89], [9.75, 9.24, 2.32], [10.64, 2.5, 2.94], [9.78, 4.96, 3.45], [11.58, 7.46, 4.15], [9.75, 0.68, 4.76], [8.82, 3.18, 5.37], [10.67, 5.66, 5.96], [9.74, 8.16, 6.62], [10.66, 1.38, 7.22], [9.74, 3.88, 7.83], [8.83, 6.36, 8.44], [10.63, 8.86, 9.1], [8.85, 2.07, 9.65], [10.67, 4.6, 10.29], [9.65, 6.99, 10.9], [10.62, 0.36, 11.65], [9.89, 2.91, 11.99], [10.37, 7.73, 13.21], [11.16, 5.12, 13.45], [9.23, 2.49, 14.35], [10.28, 0.08, 14.94], [9.37, 6.81, 15.53], [10.22, 4.36, 16.06], [8.43, 1.84, 16.79], [10.25, 8.61, 17.38], [11.16, 6.11, 17.98], [9.32, 3.62, 18.58], [10.26, 1.1, 19.25], [9.31, 7.88, 19.84], [10.23, 5.38, 20.44], [11.14, 2.87, 21.06], [9.35, 0.35, 21.76], [11.11, 7.17, 22.27], [9.3, 4.61, 22.88], [3.68, 0.77, 13.21]], "top_of_the_easiest_route_A": [[1.45, 1.66, 0.62], [0.68, 4.21, 0.9], [2.59, 6.84, 1.72], [2.14, 2.2, 23.5], [1.14, 8.85, 24.31], [1.9, 6.3, 24.59], [4.18, 1.66, 0.62], [3.41, 4.21, 0.9], [5.32, 6.84, 1.72], [4.87, 2.2, 23.5], [3.86, 8.85, 24.31], [4.63, 6.3, 24.59], [6.9, 1.66, 0.62], [6.14, 4.21, 0.9], [8.05, 6.84, 1.72], [7.6, 2.2, 23.5], [6.59, 8.85, 24.31], [7.36, 6.3, 24.59], [9.63, 1.66, 0.62], [8.87, 4.21, 0.9], [10.78, 6.84, 1.72], [10.32, 2.2, 23.5], [9.32, 8.85, 24.31], [10.09, 6.3, 24.59], [1.56, 9.24, 2.32], [2.46, 2.51, 2.94], [1.6, 4.96, 3.45], [3.4, 7.46, 4.15], [1.57, 0.68, 4.76], [0.64, 3.19, 5.36], [2.49, 5.67, 5.96], [1.57, 8.16, 6.6], [2.48, 1.39, 7.2], [1.56, 3.88, 7.82], [0.66, 6.36, 8.44], [2.5, 8.86, 9.05], [0.67, 2.08, 9.64], [2.5, 4.6, 10.3], [1.5, 6.99, 10.88], [2.42, 0.35, 11.59], [1.71, 2.91, 12.0], [2.18, 7.73, 13.22], [2.97, 5.14, 13.42], [1.04, 2.5, 14.36], [2.06, 0.08, 14.98], [1.18, 6.79, 15.54], [2.01, 4.36, 16.07], [0.23, 1.84, 16.78], [2.08, 8.59, 17.43], [2.98, 6.1, 17.99], [1.12, 3.61, 18.59], [2.05, 1.09, 19.26], [1.13, 7.87, 19.86], [2.04, 5.37, 20.45], [2.95, 2.86, 21.06], [1.15, 0.35, 21.77], [2.92, 7.16, 22.28], [1.11, 4.61, 22.89], [4.29, 9.23, 2.32], [5.18, 2.5, 2.93], [4.33, 4.96, 3.45], [6.13, 7.46, 4.15], [4.3, 0.68, 4.75], [3.37, 3.19, 5.36], [5.22, 5.67, 5.96], [4.3, 8.16, 6.61], [5.22, 1.38, 7.19], [4.3, 3.88, 7.82], [3.39, 6.37, 8.44], [5.19, 8.88, 9.12], [3.4, 2.07, 9.61], [5.21, 4.6, 10.31], [4.21, 7.01, 10.9], [5.2, 0.23, 11.28], [4.43, 2.82, 12.03], [4.93, 7.65, 13.22], [5.7, 5.1, 13.44], [3.75, 2.52, 14.42], [4.8, 0.05, 15.17], [3.9, 6.79, 15.53], [4.75, 4.35, 16.07], [2.94, 1.83, 16.83], [4.79, 8.6, 17.39], [5.7, 6.1, 17.98], [3.85, 3.62, 18.59], [4.79, 1.09, 19.28], [3.86, 7.87, 19.85], [4.77, 5.37, 20.45], [5.68, 2.86, 21.07], [3.88, 0.35, 21.77], [5.65, 7.16, 22.28], [3.84, 4.61, 22.89], [7.02, 9.24, 2.32], [7.92, 2.5, 2.93], [7.06, 4.96, 3.45], [8.85, 7.46, 4.15], [7.03, 0.68, 4.76], [6.1, 3.19, 5.36], [7.94, 5.66, 5.96], [7.02, 8.17, 6.62], [7.96, 1.38, 7.2], [7.02, 3.89, 7.82], [6.11, 6.37, 8.45], [7.9, 8.87, 9.12], [6.14, 2.08, 9.6], [7.93, 4.6, 10.31], [6.94, 7.01, 10.91], [7.94, 0.36, 11.61], [7.14, 2.85, 12.0], [7.67, 7.67, 13.22], [8.46, 5.14, 13.43], [6.5, 2.5, 14.4], [7.55, 0.08, 14.98], [6.64, 6.79, 15.54], [7.49, 4.35, 16.07], [5.7, 1.85, 16.85], [7.51, 8.59, 17.39], [8.43, 6.09, 17.99], [6.59, 3.62, 18.59], [7.52, 1.09, 19.27], [6.58, 7.87, 19.84], [7.5, 5.37, 20.45], [8.41, 2.86, 21.06], [6.62, 0.35, 21.77], [8.38, 7.16, 22.28], [6.57, 4.61, 22.89], [9.75, 9.24, 2.32], [10.64, 2.51, 2.94], [9.78, 4.96, 3.45], [11.58, 7.46, 4.14], [9.76, 0.68, 4.76], [8.83, 3.19, 5.37], [10.68, 5.66, 5.96], [9.74, 8.16, 6.61], [10.68, 1.38, 7.21], [9.75, 3.88, 7.83], [8.83, 6.37, 8.45], [10.62, 8.84, 9.01], [8.87, 2.07, 9.64], [10.67, 4.61, 10.29], [9.66, 7.0, 10.91], [10.64, 0.38, 11.65], [9.88, 2.92, 12.0], [10.42, 7.82, 13.21], [11.16, 5.17, 13.42], [9.22, 2.49, 14.35], [10.27, 0.07, 14.95], [9.37, 6.79, 15.54], [10.21, 4.35, 16.06], [8.43, 1.83, 16.8], [10.23, 8.58, 17.46], [11.16, 6.09, 18.0], [9.31, 3.61, 18.58], [10.25, 1.09, 19.26], [9.3, 7.87, 19.85], [10.22, 5.37, 20.45], [11.14, 2.86, 21.06], [9.34, 0.35, 21.76], [11.11, 7.16, 22.28], [9.3, 4.61, 22.89], [5.07, 0.95, 13.25]]}, "run_times": ["search for forms and paths on the learned potential PET-MAD, 12 runs (128 to 161 atoms): 3 to 1,205 s each on 8 vCPUs (AMD EPYC, Intel Xeon).", "search for forms and paths on the learned potential PET-MAD (161 atoms): 1,800 s on 16 vCPUs (Intel Xeon).", "force constants on the learned potential PET-MAD, from which DFT's optimiser starts, 5 runs (160 to 161 atoms): 44 to 166 s each on 8 vCPUs (AMD EPYC, Intel Xeon).", "r²SCAN relaxations of forms, paths and saddles in the DFT code, 7 runs (160 to 161 atoms): 22 to 134 s each on one H100.", "r²SCAN single point, with a search for lower electronic states, in the DFT code, 13 runs (128 to 161 atoms): 31 to 66 s each on one H100.", "PBEsol stresses of the perfect crystal, for its lattice, in the DFT code (1 atoms): 5 s on 16 vCPUs (AMD EPYC).", "PBEsol single point, with a search for lower electronic states, in the DFT code, 7 runs (128 to 161 atoms): 21 to 34 s each on one H100.", "RPBE stresses of the perfect crystal, for its lattice, in the DFT code (1 atoms): 4 s on 16 vCPUs (AMD EPYC).", "RPBE single point, with a search for lower electronic states, in the DFT code, 7 runs (128 to 161 atoms): 15 to 30 s each on one H100.", "r²SCAN single point, with a search for lower electronic states, in the DFT code (160 atoms): 41 s on one H200.", "PBEsol single point, with a search for lower electronic states, in the DFT code (160 atoms): 30 s on one H200.", "RPBE single point, with a search for lower electronic states, in the DFT code (160 atoms): 20 s on one H200.", "r²SCAN relaxations of forms, paths and saddles in the DFT code, 3 runs (128 to 129 atoms): 441 to 855 s each on 8 vCPUs (AMD EPYC, Intel Xeon).", "r²SCAN single point, with a search for lower electronic states, in the DFT code (128 atoms): 265 s on 16 vCPUs (AMD EPYC).", "PBEsol single point, with a search for lower electronic states, in the DFT code (128 atoms): 143 s on 16 vCPUs (AMD EPYC).", "RPBE single point, with a search for lower electronic states, in the DFT code (128 atoms): 108 s on 16 vCPUs (AMD EPYC)."]}